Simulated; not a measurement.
{"formula": "FrAsSe3", "space_group": "P2_1", "property": "relaxed structure and formation energy", "method": {"name": "r²SCAN+rVV10", "program": "dft", "known_error": "On compounds with a large volume per atom in our tests, it missed measured formation enthalpies by 0.06 eV per atom and volumes by 1.7% on average."}, "notes": ["A learned potential took the relaxation's first steps, and DFT finished it. No distortion of lower symmetry was looked for, except any that an order of spins or orbitals brings, so the crystal may be unstable against one.", "The values with spin–orbit coupling rest on a further run, with no atom moved. All the others leave it out.", "The hull is built from a list of measured and predicted phases of these elements, in the same method. Most of those were relaxed by a learned potential and then loosely by DFT, which in a few left the potential's cell as it was.", "A label such as Se1 counts that element's sites, in the structure's order.", "Our list of phases has no other structure of this formula, so none was compared.", "Nearly all the compounds of Fr from which the hull is built are copies of like elements' compounds, so a missing competing phase is likelier than usual.", "Francium has no stable isotope, so this crystal is radioactive.", "The gap in r²SCAN+rVV10 is typically 20 to 30% too narrow, by our tests."], "structure": {"cell": {"a": 5.024, "b": 7.959, "c": 8.714, "beta": 99.73}, "sites": [["Fr", "2a", 0.0622, 0, 0.1864], ["As", "2a", 0.2809, 0.0511, 0.7544], ["Se", "2a", 0.0897, 0.405, 0.4165], ["Se", "2a", 0.4163, 0.6149, 0.4406], ["Se", "2a", 0.4852, 0.8349, 0.8991]], "relaxed_in": "r²SCAN+rVV10", "before_relaxation": {"source": "a guess, made by putting other elements into another crystal's structure, with its cell estimated from like compounds, by learned potentials and a fit to DFT's volumes", "space_group": "P2_1", "cell": {"a": 5.117, "b": 8.151, "c": 8.789, "beta": 101.04}, "sites": [["Fr", "2a", 0.0658, 0, 0.1845], ["As", "2a", 0.289, 0.0463, 0.7549], ["Se", "2a", 0.0849, 0.4034, 0.4201], ["Se", "2a", 0.4155, 0.6084, 0.4403], ["Se", "2a", 0.4801, 0.8285, 0.9032]]}}, "values": {"formation_energy_eV_per_atom": -0.59, "energy_above_hull_meV_per_atom": 0, "band_gap_eV": 1.65, "gap_is_direct": true, "least_direct_gap_eV": 1.65, "density_g_per_cm3": 5.17, "volume_Å3_per_atom": 34.34, "magnetic_order": "none", "formation_energy_with_spin_orbit_eV_per_atom": -0.591, "band_gap_with_spin_orbit_eV": 1.56, "least_direct_gap_with_spin_orbit_eV": 1.57, "dimensions_of_bonding": 3, "is_polar": true, "nearest_neighbours_Å": {"As–Se": 2.27, "Se–Se": 2.33, "Fr–Se": 3.66}, "neighbours": {"Fr": "8 Se at 3.66 to 4.02 Å and 2 As at 4.04 and 4.12 Å [1 more Se at 4.45 Å]", "As": "3 Se (1 at 2.27, 1 at 2.47 and 1 at 2.52 Å) and 2 Fr at 4.04 and 4.12 Å", "Se1": "1 Se at 2.33 Å, 1 As at 2.47 Å (Se–Se–As 99°) and 2 Fr at 3.74 and 3.79 Å", "Se2": "1 Se at 2.33 Å, 1 As at 2.52 Å (Se–Se–As 107°) and 2 Fr at 3.92 and 4.02 Å", "Se3": "1 As at 2.27 Å and 4 Fr at 3.66 to 3.81 Å"}, "lowest_mixture_of_other_formulas": [{"formula": "FrAsSe2", "space_group": "P2_1/c", "share_of_atoms": 0.8, "formation_energy_eV_per_atom": -0.73, "structure_is_by_analogy": true}, {"formula": "Se", "share_of_atoms": 0.2}], "energy_above_that_mixture_meV_per_atom": -5}, "notes_on_the_results": {"notes": ["The formation energy is relative to bcc Fr (a calculated form, as the solid has never been made), grey As and trigonal Se.", "The relaxed crystal is itself among the listed phases, one built by analogy with a form of CsAsSe₃.", "No moments survive from a start with parallel spins.", "The band gap is direct, at a point near k = (0.34, 0, −0.59). Here k is in the reciprocal axes of the conventional cell."]}, "run_times": {"relaxation_and_ground_state": ["The learned potential PET-MAD, first guess at the structure, which DFT may not use (10 atoms): 13 s on 4 vCPUs (AMD EPYC).", "r²SCAN+rVV10 single point, 2 runs (10 atoms): 49 s (20 k-points) and 2.0 min (24 k-points, spin-polarised) on 4 vCPUs (Intel Xeon).", "r²SCAN+rVV10 single point (10 atoms, 128 k-points): 27 s on 16 vCPUs (Intel Xeon).", "r²SCAN+rVV10 relaxation (10 atoms, 24 k-points, 9 steps): 2.0 min on 16 vCPUs (Intel Xeon).", "r²SCAN+rVV10 single point with band energies (10 atoms, 36 k-points, bands at 78 k-points): 40 s on 16 vCPUs (Intel Xeon).", "r²SCAN+rVV10 single point with band energies (10 atoms, 36 k-points, bands at 27 k-points): 2.3 min on 4 vCPUs (Intel Xeon).", "r²SCAN+rVV10+SOC single point with band energies (10 atoms, 20 k-points, bands at 16 k-points): 84 s on 16 vCPUs (Intel Xeon).", "Together these used 95 vCPU-minutes."]}}